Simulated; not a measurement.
{"reaction": "ZrF4 + Si2H6 → ZrHF3 + SiH3SiH2F", "what": "Exchange of ligands in the gas: F on Zr changes places with H on the Si of Si2H6.", "about": "One reaction of two uncharged molecules in the gas. The first is a precursor for atomic layer or chemical vapour deposition, a fragment of one or the product of its earlier exchanges, and the other a co-reactant, etchant, by-product or radical that it may meet. Such reactions run where doses overlap, and are only analogues of those on a surface. The reaction was listed by rule, so the same pair may react faster in another way, and its molecules may never have been made. Each is taken as a monomer, though some, such as BH3 and many of Al's, dimerise. Formulas show which atoms are joined, and no multiple bonds.", "method": {"program": "PySCF 2.15.1, in Gaussian basis sets with density fitting. Elements beyond Kr have scalar-relativistic core potentials, and lighter ones no relativity.", "search": "The learned potential OrbMol-v2 searched each molecule's shapes, conformers and spins. It sought the path from random guesses with the bonds half made, and by drawing the free molecules together, and followed each saddle down on both sides. Isomers of one complex are taken to interconvert freely.", "structures": "The lowest few forms of each molecule and the lowest path's saddles were relaxed in ωB97X-D3(BJ), in def2-TZVP with def2-SVP on C and H. So were that path's intermediates, and the reactants' complex and the deepest one where the potential binds them by over 34 kJ/mol, in one whole spin. That functional also gave the harmonic vibrations (by finite differences), the dipoles, the Mayer bond orders and the Hirshfeld charges, whose free atoms are spherical, spin-restricted Hartree–Fock ones.", "energies": "Single points on those structures in def2-TZVPD, with no counterpoise correction. ωB97M-V is the main method, and each molecule has the spin that is lowest in it. Open shells are unrestricted, and so is a singlet saddle, pair's complex or molecule with a partly filled d shell, where ωB97X-D3(BJ) finds that lower. Those states were tested for stability only in that functional, from which the others start. The d⁰ molecules of Cr, Ru and Os were tested too, unless a doubt says otherwise, but are taken as open shells only where all four functionals prefer that by 8 kJ/mol or more, since exact exchange favours it. Other singlet molecules are restricted and untested. r²SCAN has no exact exchange, and usually puts barriers too low. Spin–orbit coupling is left out, but for the levels of free O, OH and halogen atoms, which are from separate first-order PBE0 runs in our DFT code.", "CCSD(T)": "On restricted Hartree–Fock orbitals with a frozen core, in def2-TZVPP, plus MP2's change on going to def2-QZVPP. It isn't extrapolated to a complete basis. Transition metals' outer s and p shells, and the d shells of Ga to Br and In to I, are correlated in these valence bases with no counterpoise correction, which overbinds their saddles and complexes (by up to 26 kJ/mol, or 39%, in a few tests in MP2).", "thermal_terms": "Ideal gases at 1 bar, of rigid rotors with unscaled harmonic vibrations, each in one conformer. The entropy of modes under about 100 cm⁻¹ is damped by Grimme's formula. All the methods share these terms.", "rates": "Transition-state theory from the free reactants over each saddle, with Eckart's tunnelling. That is in series with their meeting, as hard spheres 5 Å across, and with the products' parting, by detailed balance with such a meeting (or for a single product, with its falling apart at kT/h). They're forward rates, in the limit of high pressure, with any complex in a steady state. An error of 10 kJ/mol changes one eightfold at 300 °C. The shared entropies' error can be tenfold too, and isn't in the spread."}, "known_errors": ["Against measurements on small molecules, ωB97M-V missed three of our five marks. Its reaction enthalpies are off by 7 kJ/mol on average (8%) in 27 cases with no transition metal, which passed, and by 20 (24%) in 14 with one, which missed. Its 16 rates of abstraction are off threefold on average, which passed. Its 12 other rates are off twentyfold, and their changes between like cases by 106%, which missed. The worst are its only two of transition metals: Ti(NMe2)4 with NH3 is ten million times too slow, for no known reason, and Fe(CO)4 with H2, which changes spin, 20,000 times too fast. Its 20 activation energies are off by 7 kJ/mol (42%), which missed. In that order CCSD(T), which lacks that Ti case, is off by 6%, 16%, elevenfold, eightfold and 21%. Four more cases have no calculated rate. Nearly all the rates are of silanes and germanes, and none is of Mo, W, Ru, Rh or Ir, nor of an exchange between centres, a silylation, an addition to an oxo or a transfer of O.", "In 47 random cases with a rate, most of them small, a separate search from other random starts gave one over ten times higher in 1 (2%), by 300,000 times, and over ten times lower in 2.", "DFT refines only the potential's lowest saddle for a stage, unless that fails. "], "molecules": {"ZrF4": {"spin": "singlet", "reacting_bonds": ["Zr–F 1.90 Å, order 0.92"], "charges_e": ["Zr +1.06"], "dipole_D": 0.01, "symmetry_number": 12}, "Si2H6": {"spin": "singlet", "reacting_bonds": ["Si–H 1.49 Å, order 0.95"], "charges_e": ["Si +0.20"], "dipole_D": 0.0, "symmetry_number": 6}, "ZrHF3": {"spin": "singlet", "reacting_bonds": ["Zr–H 1.85 Å, order 0.97"], "charges_e": ["Zr +0.95"], "dipole_D": 0.03, "symmetry_number": 3}, "SiH3SiH2F": {"spin": "singlet", "reacting_bonds": ["Si–F 1.61 Å, order 1.06"], "charges_e": ["Si +0.33"], "dipole_D": 1.31, "symmetry_number": 1}}, "reaction_enthalpy_at_298_K_kJ_mol": {"ωB97M-V": 100.6, "PW6B95-D3(BJ)": 103.7, "PBE0-D3(BJ)": 107.2, "r²SCAN-D4": 110.7, "CCSD(T)": 104.1, "range": "10.1 kJ/mol, 10% of their mean size", "signs": "agree"}, "of_which_zero_point_kJ_mol": -1.5, "reaction_entropy_at_298_K_J_mol_K": 26.9, "ωB97M-V_reaction_free_energy_at_1_bar_kJ_mol": {"100 °C": 90.7, "200 °C": 88.2, "300 °C": 85.7, "400 °C": 83.3}, "paths": [{"whole_spin": "singlet", "tries": 192, "path": "The lowest found. A lower one may exist.", "stages": [{"saddle_between": "the reactants' complex and the products' complex, by descents in DFT", "imaginary_mode_cm-1": "220i", "enthalpy_over_the_free_reactants_at_298_K_kJ_mol": {"ωB97M-V": 90.3, "PW6B95-D3(BJ)": 84.8, "PBE0-D3(BJ)": 91.5, "r²SCAN-D4": 88.8, "CCSD(T)": 91.4, "range": "6.7 kJ/mol, 7% of their mean size", "signs": "agree"}, "of_which_zero_point_kJ_mol": 6.9, "entropy_at_298_K_J_mol_K": -154.9, "parting": ["Zr–F 2.16 Å, order 0.36", "Si–H 1.71 Å, order 0.49"], "forming": ["Zr–H 1.99 Å, order 0.43", "Si–F 1.82 Å, order 0.61"], "other_bonds_between_the_two": ["Zr–Si 3.04 Å, order 0.19"], "charge_on_the_first_reactants_atoms_e": -0.09, "structure_Å": "Zr 0.00 0.00 0.00; F 1.22 -1.41 0.37; F 0.39 1.45 1.15; F -1.47 -0.94 1.27; F 0.46 0.64 -1.73; Si -2.88 -0.96 0.12; H -3.98 -0.04 -0.28; H -1.91 0.32 -0.47; H -3.55 -1.83 1.13; Si -1.99 -2.14 -1.66; H -0.51 -1.88 -1.51; H -2.38 -1.55 -2.97; H -2.14 -3.62 -1.66"}], "lowest_complexes_found": [{"what": "the products' complex", "enthalpy_over_the_free_reactants_at_298_K_kJ_mol": {"ωB97M-V": 57.2, "PW6B95-D3(BJ)": 59.4, "PBE0-D3(BJ)": 66.5, "r²SCAN-D4": 67.4, "range": "10.2 kJ/mol, 16% of their mean size", "signs": "agree"}, "entropy_at_298_K_J_mol_K": -134.3, "parting": ["Zr–F 2.33 Å, order 0.20", "Si–H 2.59 Å, order 0.04"], "forming": ["Zr–H 1.88 Å, order 0.86", "Si–F 1.67 Å, order 0.82"], "charge_on_the_first_reactants_atoms_e": -0.1}]}], "rates": {"°C": [100, 200, 300, 400], "log10_rate_constant_cm3_per_molecule_and_s": {"ωB97M-V": [-27.2, -24.4, -22.6, -21.3], "PW6B95-D3(BJ)": [-26.5, -23.8, -22.1, -20.9], "PBE0-D3(BJ)": [-27.4, -24.6, -22.7, -21.4], "r²SCAN-D4": [-27.0, -24.3, -22.5, -21.2], "CCSD(T)": [-27.4, -24.6, -22.7, -21.4], "range": [0.9, 0.8, 0.6, 0.5]}, "ωB97M-V_log10_chance_per_collision": [-17.7, -15.0, -13.2, -11.9], "ωB97M-V_limited_at_300_°C_by": "a saddle", "ωB97M-V_tunnelling_factor_at_the_highest_saddle": [1.0, 1.0, 1.0, 1.0]}, "run_times": ["search over shapes, conformers and spins, with the learned potential OrbMol-v2, 4 runs (5 to 8 atoms): 16 to 18 s each on 4 vCPUs (AMD EPYC, Intel Xeon).", "ωB97X-D3(BJ) relaxations and vibrations, and single points in four functionals, in PySCF (5 atoms): 78 s on 8 vCPUs (AMD EPYC).", "ωB97X-D3(BJ) relaxations and vibrations, and single points in four functionals, in PySCF, 3 runs (5 to 8 atoms): 60 to 95 s each on 4 vCPUs (AMD EPYC, Intel Xeon).", "search for a reaction's path, with the learned potential OrbMol-v2, 2 runs (13 atoms): 203 to 452 s each on 16 vCPUs (AMD EPYC, Intel Xeon).", "ωB97X-D3(BJ) saddle search and vibrations, and single points in four functionals, in PySCF (13 atoms): 1,509 s on 8 vCPUs (AMD EPYC).", "ωB97X-D3(BJ) relaxation of a complex, its vibrations, and single points in four functionals, in PySCF (13 atoms): 869 s on 8 vCPUs (AMD EPYC).", "CCSD(T) in a triple-zeta basis, and MP2 in that and a quadruple-zeta one, in PySCF (13 atoms): 3,175 s on 16 vCPUs (AMD EPYC).", "CCSD(T) in a triple-zeta basis, and MP2 in that and a quadruple-zeta one, in PySCF, 2 runs (5 atoms): 114 to 151 s each on 8 vCPUs (AMD EPYC).", "CCSD(T) in a triple-zeta basis, and MP2 in that and a quadruple-zeta one, in PySCF, 2 runs (8 atoms): 59 to 89 s each on 4 vCPUs (AMD EPYC)."]}